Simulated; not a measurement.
{"property": "how strain changes a point defect's energies", "host": "rutile GeO2", "formula": "GeO2", "defect": "Si on a site of Ge paired with a vacancy of Ge", "symbol": "Si_Ge–v_Ge", "method": "Plane-wave PAW DFT, in a supercell of 144 sites with one k-point away from Γ, Gaussian smearing of 0.01 eV and no symmetry, at 0 K and without vibrations, dispersion or spin–orbit coupling. Each charge starts from its own lowest site, structure and spin, which a search of many sites, rebonded shapes and random moves had found in r²SCAN and HSE06, without strain and with an older build. HSE06 relaxed the atoms to 0.005 eV/Å without strain, and to 0.01 at each strain of the series. DD-r²SCAN and r²SCAN each moved the atoms again, without strain. Each method has its own lattice and elastic constants, and its cutoff's middle is 510 eV in HSE06, 570 eV in DD-r²SCAN and 570 eV in r²SCAN. DD-r²SCAN is a dielectric-dependent global hybrid on r²SCAN, whose 24.9% of exact exchange is the inverse of r²SCAN's optical permittivity. G₀W₀ gives only the slope of the host's gap, on r²SCAN's orbitals and lattice and among 4×4×4 k-points, and warned that its gap or screening isn't converged. Each relaxed cell was searched for lower electronic states, with an open shell's net spin held. A strained one starts from the unstrained structure and magnetic order, so another form may come lower under strain. Dipoles come from the stress less the perfect supercell's, averaged over the defect's own symmetry. Charged formation energies have Kumagai and Oba's correction, with r²SCAN's static permittivity and its slope in the strain. Their dipoles take the band edge's own slope, in place of the program's estimated offset.", "known_error": "Against measurements, and as a share of their mean size, HSE06 missed the volumes of 12 dopants in Si, Ge, GaAs and diamond by 20% on average, the pressure shifts of 16 levels in Si, Ge, GaAs and InP by 19%, and the traceless dipoles of 6 defects in Si and diamond by 26%, with every clear sign right. Most of those levels' shifts are largely the band's own. No other host was checked, and so no oxide or nitride.", "definitions": "Strain and stress are positive in tension. The conventional cell's a lies along x and its b in the plane of x and y, and tensors are listed as xx, yy, zz, yz, xz and xy. The elastic dipole is minus the formation energy's slope in the strain, with the atoms' chemical potentials fixed. The relaxation volume is that energy's slope in the pressure, where 1 Å³ is 6.24 meV/GPa. It's the crystal's change of volume at a fixed number of sites. An atom's listed neighbours are only its nearest, and may leave out bonds that are over about a tenth longer. So these volumes and the series leave out the new site that a vacancy's atom may take elsewhere, which its formation volume and enthalpy would include. A charged defect's values depend on where its electrons go, and have the Fermi level tied to the valence band's top unless they name the conduction band. Where a strain splits either edge, dipoles and slopes take its mean, while the series takes the highest valence state and the lowest conduction one. Under biaxial strain the crystal is a film on the named plane with a free face, and under uniaxial stress a bar along the named direction with free sides, both by linear elasticity. Slopes are for the printed orientation under each equivalent plane or direction. The series takes at each sign the one that lowers the energy most, as if the defect could turn. Each charge is oriented and turned by itself, so the difference of two charges' printed slopes needn't be a level's. The values hold only for the printed form and its copies under the host's symmetry. Any form on an unlike site or along an unlike bond wasn't strained, though it can lie close in energy and have slopes of the other sign.", "notes": ["By the search it can also take the charge -4, 0 and +2, at which it wasn't strained.", "All the methods share a supercell and k-point that needn't have the host's symmetry. Where an unpaired electron has nearly equal orbitals to choose from, that can pick one or turn the dipole."], "host_crystal": {"space_group": "P4_2/mnm", "a_b_c_Å": {"HSE06": [4.408, 4.408, 2.861], "DD-r²SCAN": [4.369, 4.369, 2.844], "r²SCAN": [4.412, 4.412, 2.87]}, "volume_per_atom_Å3": {"HSE06": 9.27, "DD-r²SCAN": 9.05, "r²SCAN": 9.31}, "bulk_modulus_GPa": {"HSE06": 244, "DD-r²SCAN": 274, "r²SCAN": 241}, "elastic_constants_in_HSE06_GPa": {"C11": 330, "C12": 179, "C13": 183, "C33": 603, "C44": 158, "C66": 261}, "band_gap_eV": {"HSE06": 3.85, "DD-r²SCAN": 5.43, "r²SCAN": 2.5}, "gap_under_pressure_meV_per_GPa": {"HSE06": 52.8, "DD-r²SCAN": 52.1, "r²SCAN": 51.4, "G₀W₀": 64.3}, "dipole_to_add_per_unit_charge_for_the_conduction_band_in_HSE06_eV": [11.6, 11.6, 20.1, 0.0, 0.0, 0.0]}, "states": [{"charge": -2, "net_spin_μB": 2, "structure_in_HSE06": {"point_group_within_0.04_Å": "1", "in_words": "One Si has 6 O at 1.76 to 1.81 Å, and lies on a site of Ge, which in the perfect crystal has 6 neighbours at a mean 1.88 Å. A site of Ge, which in the perfect crystal has 6 neighbours at a mean 1.89 Å, is empty, with 6 O at 1.95 to 2.12 Å from its middle. The largest moments, in μB, are 0.83 on O, 0.80 on O and 0.10 on O.", "nearest_atoms_Å": ["Si 1.14 -1.13 0.71", "O 1.90 -0.25 -0.61", "O 2.39 -2.39 0.73", "O 0.28 -1.95 -0.63", "O -0.23 0.04 0.86", "O 0.24 -1.90 2.07", "O 1.95 -0.28 2.08", "O -2.02 2.02 0.78", "O -0.24 0.21 -2.20", "O -2.56 -0.26 -0.73", "O 0.29 2.52 -0.69", "O -1.96 2.14 -2.25"]}, "Bader_charges_and_volumes_in_HSE06": "Si +3.32 e and 2.6 Å³; the perfect host's Ge +2.64 e and 5.9 Å³; the perfect host's O -1.32 e and 11.0 Å³", "elastic_dipole_eV": {"HSE06": [7.4, 4.6, -6.0, 3.9, -0.8, -1.4], "DD-r²SCAN": [7.7, 4.7, -6.9, 4.2, -0.8, -2.5], "r²SCAN": [3.4, 1.9, -7.7, 1.8, -0.1, 1.6]}, "relaxation_volume_Å3": {"HSE06": 2.8, "DD-r²SCAN": 2.4, "r²SCAN": 0.7}, "relaxation_volume_with_the_Fermi_level_at_the_conduction_band_Å3": {"HSE06": -14.1, "DD-r²SCAN": -14.3, "r²SCAN": -15.8}, "slopes_of_the_formation_energy": {"meV_per_%_of_biaxial_strain": {"(0 0 1)": {"HSE06": -157, "DD-r²SCAN": -167, "r²SCAN": -101}}, "meV_per_%_of_strain_under_uniaxial_stress": {"[1 0 0]": {"HSE06": -64, "DD-r²SCAN": -66, "r²SCAN": -38}, "[0 1 0]": {"HSE06": -23, "DD-r²SCAN": -22, "r²SCAN": -16}}}}, {"charge": -3, "net_spin_μB": 1, "structure_in_HSE06": {"point_group_within_0.04_Å": "1", "in_words": "One Si has 6 O at 1.76 to 1.81 Å, and lies on a site of Ge, which in the perfect crystal has 6 neighbours at a mean 1.89 Å. A site of Ge, which in the perfect crystal has 6 neighbours at a mean 1.88 Å, is empty, with 6 O at 1.95 to 2.13 Å from its middle. The largest moments, in μB, are 0.79 on O and 0.11 on O.", "nearest_atoms_Å": ["Si -1.14 -1.13 -0.71", "O -1.90 -0.25 0.61", "O -2.39 -2.40 -0.72", "O -0.28 -1.96 0.63", "O 0.23 0.03 -0.87", "O -0.24 -1.90 -2.06", "O -1.96 -0.28 -2.08", "O 2.02 2.02 -0.79", "O 0.23 0.21 2.20", "O -0.28 2.52 0.69", "O 2.05 2.04 2.22", "O 2.56 -0.29 0.71"]}, "Bader_charges_and_volumes_in_HSE06": "Si +3.32 e and 2.6 Å³", "elastic_dipole_eV": {"HSE06": [8.9, 7.5, -3.3, -1.5, -0.1, -1.0], "DD-r²SCAN": [9.2, 7.7, -4.1, -1.7, -0.1, -0.1], "r²SCAN": [7.8, 6.5, -4.0, -1.4, 0.3, -1.8]}, "relaxation_volume_Å3": {"HSE06": 4.3, "DD-r²SCAN": 3.7, "r²SCAN": 3.6}, "relaxation_volume_with_the_Fermi_level_at_the_conduction_band_Å3": {"HSE06": -21.1, "DD-r²SCAN": -21.3, "r²SCAN": -21.1}, "slopes_of_the_formation_energy": {"meV_per_%_of_biaxial_strain": {"(0 0 1)": {"HSE06": -184, "DD-r²SCAN": -194, "r²SCAN": -168}}, "meV_per_%_of_strain_under_uniaxial_stress": {"[1 0 0]": {"HSE06": -61, "DD-r²SCAN": -62, "r²SCAN": -54}, "[0 1 0]": {"HSE06": -40, "DD-r²SCAN": -40, "r²SCAN": -35}}}}], "levels": [{"transition": "(-2/-3)", "above_the_valence_band_eV": {"HSE06": 1.76, "DD-r²SCAN": 2.51, "r²SCAN": 0.94}, "growth_of_its_distance_from_the_valence_band_meV_per_GPa": {"HSE06": 9, "DD-r²SCAN": 8, "r²SCAN": 18}, "growth_of_its_distance_from_the_conduction_band_meV_per_GPa": {"HSE06": 44, "DD-r²SCAN": 44, "r²SCAN": 33}}], "agreement_of_the_methods": "Each of the defect's volumes and slopes has 3 methods. Of the 12 that aren't close to zero, they agree on every sign, and their range is a median 20% of the largest size. They agree on the order of the charges' volumes.", "series_in_HSE06": {"hydrostatic_pressure": {"volume_change_%": [-1.5, 0.0, 1.5], "pressure_GPa": [3.84, 0.0, -3.49], "band_gap_eV": [4.052, 3.854, 3.665], "charge_-2": {"change_in_formation_energy_meV": [51, 0, -72], "mean_distance_from_Si_to_its_6_nearest_O_Å": [1.783, 1.79, 1.797], "mean_distance_from_an_empty_site_of_Ge_to_its_neighbours_Å": [1.983, 2.005, 2.027]}, "charge_-3": {"change_in_formation_energy_meV": [83, 0, -101], "mean_distance_from_Si_to_its_6_nearest_O_Å": [1.783, 1.79, 1.797], "mean_distance_from_an_empty_site_of_Ge_to_its_neighbours_Å": [1.986, 2.007, 2.028]}, "(-2/-3)_above_the_valence_band_eV": [1.793, 1.762, 1.733]}, "biaxial_strain_on_(0 0 1)": {"strain_%": [-2.0, -1.0, 0.0, 1.0, 2.0], "stress_GPa": [-8.97, -4.23, 0.0, 3.73, 6.98], "volume_change_per_unit_strain": 1.39, "band_gap_eV": [4.126, 3.977, 3.854, 3.756, 3.685], "rise_of_the_valence_top_beyond_its_mean_slope_meV": [-15, -4, 0, -4, -15], "charge_-2": {"change_in_formation_energy_meV": [266, 145, 0, -167, -357], "mean_distance_from_Si_to_its_6_nearest_O_Å": [1.781, 1.786, 1.79, 1.794, 1.797], "mean_distance_from_an_empty_site_of_Ge_to_its_neighbours_Å": [1.972, 1.989, 2.005, 2.019, 2.031]}, "charge_-3": {"change_in_formation_energy_meV": [322, 171, 0, -189, -396], "mean_distance_from_Si_to_its_6_nearest_O_Å": [1.78, 1.785, 1.79, 1.794, 1.798], "mean_distance_from_an_empty_site_of_Ge_to_its_neighbours_Å": [1.976, 1.992, 2.007, 2.02, 2.032]}, "(-2/-3)_above_the_valence_band_eV": [1.818, 1.788, 1.762, 1.74, 1.723]}, "uniaxial_stress_along_[1 0 0]_unless_another_is_named": {"strain_%": [-1.0, 0.0, 1.0], "stress_GPa": [-2.19, 0.0, 2.19], "volume_change_per_unit_strain": 0.38, "band_gap_eV": [3.891, 3.854, 3.829], "rise_of_the_valence_top_beyond_its_mean_slope_meV": [-7, 0, -6], "charge_-2": {"direction": ["[0 1 0]", null, "[1 0 0]"], "change_in_formation_energy_meV": [32, 0, -54], "mean_distance_from_Si_to_its_6_nearest_O_Å": [1.789, 1.79, 1.791], "mean_distance_from_an_empty_site_of_Ge_to_its_neighbours_Å": [2.002, 2.005, 2.01]}, "charge_-3": {"direction": ["[0 1 0]", null, "[1 0 0]"], "change_in_formation_energy_meV": [56, 0, -43], "mean_distance_from_Si_to_its_6_nearest_O_Å": [1.789, 1.79, 1.791], "mean_distance_from_an_empty_site_of_Ge_to_its_neighbours_Å": [2.004, 2.007, 2.011]}, "(-2/-3)_above_the_valence_band_eV": [1.785, 1.762, 1.772]}}, "run_times": ["HSE06 relaxation and search for lower states of the perfect supercell, in the DFT code (144 atoms): 21 s on one H200.", "HSE06 relaxation and search for lower states, in the DFT code, 2 runs (143 atoms): 45 to 47 s each on one H100.", "HSE06 relaxations and searches for lower states under strain of the perfect supercell, in the DFT code, 3 runs (144 atoms): 35 to 42 s each on one H200.", "HSE06 relaxations and searches for lower states under strain of the perfect supercell, in the DFT code (144 atoms): 75 s on one H100.", "HSE06 relaxations and searches for lower states under strain, in the DFT code, 2 runs (143 atoms): 225 to 239 s each on one H100.", "DD-r²SCAN relaxation and search for lower states of the perfect supercell, in the DFT code (144 atoms): 28 s on one H200.", "DD-r²SCAN relaxation and search for lower states, in the DFT code, 2 runs (143 atoms): 49 to 58 s each on one H100.", "r²SCAN relaxation and search for lower states of the perfect supercell, in the DFT code (144 atoms): 155 s on 8 vCPUs (Intel Xeon).", "r²SCAN relaxation and search for lower states, in the DFT code, 2 runs (143 atoms): 447 to 1,098 s each on 8 vCPUs (AMD EPYC, Intel Xeon)."]}